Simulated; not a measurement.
{"material": "C2/c MgGeO₃(110) on R-3m RbLaS₂(10-11)", "family": "junctions of semiconductors and insulators", "design": {"substrate": "RbLaS2", "film": "MgGeO3", "fit": 1}, "method": "One abrupt interface between two stoichiometric slabs in vacuum, at 0 K, with the film strained to the substrate. Indices are on the axes of each space group's standard setting. Each crystal was relaxed beforehand in r²SCAN+rVV10 in VASP. The learned potential PET-MAD ranked its faces and endings, and with D3 chose the arrangement, and but for magnetic metals and some other magnets set the film's thinning and inner displacements and each slab's far face, which DFT holds as they are. r²SCAN+rVV10 in our DFT code (PAW, 480 eV, dipole correction) relaxed up to 6 Å on each side of the interface, and the same atoms of each slab alone, for up to three pairs of endings. The values are those of the pair with the highest work of separation less the cost of its two cuts, which is the potential's less what the bare slabs gain in DFT. Band edges are those of the unstrained bulk crystals in HSE06, plus any spin–orbit shift from r²SCAN in VASP, lined up by the atoms' potentials in each slab's middle, and followed to the interface along any field there.", "check_against_measurements": {"summary": "The valence offsets were compared with published measurements on 103 pairs, whatever face was measured, and the conduction offsets on 40, many of them derived from measured gaps. They were 0.91 and 0.93 eV off (root mean square). Half of the valence offsets were within 0.38 eV, but 19 missed by over 1 eV, and the worst by 3.9 eV. Sorted afterwards, those with a face that is said to be made neutral by a partly filled plane, or with a warning of a field, did no better than predicting no change, and those with a gap of over 6 eV were about 1.2 eV off. The work and the dipole are unchecked. About a fifth of the library was added after this comparison: most of its magnets, ordered alloys and semimetals, every crystal of over 24 atoms, and those with Pr, Nd or a noble gas.", "properties": {"valence offset": {"bar": "missed, with a mean error in a change of 0.92 eV, against a bar of 0.35 and 1.76 for predicting no change", "least_change_taken_as_resolved": "0.95 eV"}, "conduction offset": {"bar": "missed, with a mean error in a change of 0.70 eV, against a bar of 0.35 and 1.42 for predicting no change", "least_change_taken_as_resolved": "0.95 eV"}}}, "known_limit": "Our DFT code often warns that a k-mesh, which is shifted off Γ, lacks the crystal's symmetry. For 107 bulk crystals with that warning, the HSE06 gaps were within 0.1 eV of VASP's. Its effect on the slabs is untested.", "warnings": ["Nothing tests how far the two crystals would react in time, or whether this interface could be grown. Other faces, endings or oxygen contents can give very different values."], "caution": "Some of these results are doubtful; see the notes after them.", "substrate": {"formula": "RbLaS2", "space_group": "R-3m", "lattice_lengths_A": [4.295, 4.295, 22.82], "face": "(10-11)", "cells_in_the_ending": 2, "outer_planes_before_relaxing": "Rb, S₂ at 0.9 Å, La₂ at 1.8 Å, S₂ at 2.8 Å", "on_the_relaxed_bare_face": "each element's outermost atom lies at a depth of 0.0 Å for Rb, 0.9 Å for S and 1.9 Å for La", "hse06_gap_eV": 3.43, "r2scan_rvv10_gap_without_spin_orbit_coupling_eV": 2.92, "spin_orbit_coupling_included": true, "bare_ionisation_energy_eV": 5.03, "bare_electron_affinity_eV": 1.6}, "film": {"formula": "MgGeO3", "space_group": "C2/c", "lattice_lengths_A": [9.559, 8.865, 5.145], "face": "(110)", "cells_in_the_ending": 1, "outer_planes_before_relaxing": "O, MgO at 0.6 Å, GeO at 1.2 Å, MgO at 1.6 Å", "on_the_relaxed_bare_face": "each element's outermost atom lies at a depth of 0.0 Å for O, 0.7 Å for Mg and 1.0 Å for Ge", "note": "The lattice lengths are the unstrained crystal's, and the bare levels the strained film's.", "hse06_gap_eV": 4.59, "r2scan_rvv10_gap_without_spin_orbit_coupling_eV": 3.4, "spin_orbit_coupling_included": true, "bare_ionisation_energy_eV": 8.21, "bare_electron_affinity_eV": 3.62}, "fit": "2 cells of MgGeO₃(110) on 2 of RbLaS₂(10-11), with [1-12] along [01-1-1], in 66.2 Å² and 160 atoms; the film is strained by +3.4% and −3.7% in the plane and +0.4% along its normal", "values": {"valence_offset_eV": -2.04, "conduction_offset_eV": -0.88, "work_of_separation_J_per_m2": 0.71, "shortest_distance_across_A": 2.44, "interface_dipole_eV": 1.14, "alignment": "staggered (type II), with the lower conduction edge in MgGeO₃ and the higher valence edge in RbLaS₂"}, "standard_errors": {}, "definitions": {"valence_offset_eV": "The film's valence edge less the substrate's.", "conduction_offset_eV": "The film's conduction edge less the substrate's.", "work_of_separation_J_per_m2": "The energy to part the interface into two relaxed slabs, with the film still strained.", "shortest_distance_across_A": "The shortest distance between an atom of the substrate and one of the film.", "interface_dipole_eV": "How far joining raises the film's levels against the substrate's, from where a common vacuum level puts them."}, "search": ["the learned potential PET-MAD, with D3's dispersion, relaxed 32 placings, and has a work of separation of 0.72 J/m² for this one", "RbLaS₂(10-11) is made neutral by a partly filled outer plane, and ends, before relaxing and in 2 cells of its face, in Rb, S₂ at 0.9 Å, La₂ at 1.8 Å, S₂ at 2.8 Å", "MgGeO₃ ends, before relaxing and in one cell of its face, in O, MgO at 0.6 Å, GeO at 1.2 Å, MgO at 1.6 Å"], "other_endings": [], "bonding": "shortest distance across 2.44 Å (Mg–S, the film's atom first); contacts within 1.17 times their covalent radii and 0.7 Å of both atoms' shortest: Mg–S 4.5 per nm² at 2.44–2.66 Å, O–La 4.5 per nm² at 2.65–2.99 Å, O–Rb 4.5 per nm² at 2.72–2.90 Å", "structure": {"cell_A": [[-2.148, 7.707, 0.0], [-8.591, 0.0, 0.0], [0.0, 0.0, 51.2]], "symbols": "Rb S S La La S S Rb Rb S S La La S S Rb Rb S S La La S S Rb Rb S S La La S S Rb Rb S S La La S S Rb O Mg O Ge O Mg O O Ge O O Ge O O Mg O Ge O Mg O O Mg O Ge O Mg O O Ge O O Ge O O Mg O Ge O Mg O O Mg O Ge O Mg O O Ge O O Ge O O Mg O Ge O Mg O O Mg O Ge O Mg O O Ge O O Ge O O Mg O Ge O Mg O O Mg O Ge O Mg O O Ge O O Ge O O Mg O Ge O Mg O O Mg O Ge O Mg O O Ge O O Ge O O Mg O Ge O Mg O", "substrate_atoms": 40, "positions_from_the_learned_potential_A": [[-4.33, 4.96, 6.66], [-2.21, 7.19, 7.58], [-6.39, 7.26, 7.54], [-6.46, 0.9, 8.56], [-2.14, 1.01, 8.62], [-4.33, 2.82, 9.39], [-8.56, 2.76, 9.44], [-2.11, 5.22, 10.24], [-6.49, 5.23, 10.22], [-8.58, 7.69, 11.2], [-4.31, 7.69, 11.21], [-4.3, 1.76, 12.13], [-8.59, 1.76, 12.13], [-2.15, 3.47, 13.11], [-6.44, 3.47, 13.11], [-8.59, 5.91, 13.96], [-4.3, 5.91, 13.96], [-4.3, 0.65, 14.82], [-8.59, 0.65, 14.82], [-2.15, 2.36, 15.8], [-6.44, 2.36, 15.8], [-8.59, 4.06, 16.78], [-4.3, 4.06, 16.78], [-6.44, 6.51, 17.63], [-2.15, 6.51, 17.63], [-2.15, 1.25, 18.49], [-6.44, 1.25, 18.49], [-8.58, 2.97, 19.51], [-4.32, 2.94, 19.54], [-6.42, 4.7, 20.61], [-2.17, 4.53, 20.37], [-3.96, 6.98, 21.4], [-8.59, 7.17, 21.03], [-8.48, 1.8, 22.17], [-4.45, 1.83, 22.14], [-6.71, 3.66, 23.33], [-2.14, 3.23, 23.16], [-4.18, 4.52, 24.54], [-9.2, 5.46, 23.39], [-6.07, 7.16, 24.16], [-4.23, 1.66, 44.54], [-7.93, 4.83, 43.86], [-6.02, 4.05, 43.9], [-5.28, 2.51, 43.52], [-7.16, 6.46, 43.18], [-5.37, 5.67, 42.75], [-3.33, 5.2, 42.91], [-8.19, 3.74, 42.22], [-2.75, 3.63, 42.17], [-4.34, 2.8, 41.95], [-5.97, 5.03, 40.93], [-7.5, 4.14, 40.71], [-5.31, 0.13, 40.62], [-3.71, 6.41, 40.06], [-4.89, 1.99, 40.01], [-8.33, 5.1, 39.52], [-4.96, 5.28, 39.46], [-4.38, 3.73, 39.08], [-7.82, 6.98, 38.77], [-5.85, 6.26, 38.34], [-1.95, 5.0, 38.03], [-8.58, 4.27, 37.59], [-6.65, 3.68, 37.28], [-2.83, 5.97, 36.87], [-8.1, 6.15, 36.86], [-6.14, 5.44, 36.42], [-4.1, 4.84, 36.27], [-5.81, 7.32, 35.78], [-3.54, 3.24, 35.62], [-5.08, 2.34, 35.37], [-6.77, 4.68, 34.52], [-8.32, 3.78, 34.26], [-2.82, 3.55, 34.11], [-4.53, 6.03, 33.61], [-2.49, 5.44, 33.47], [-9.12, 4.72, 33.03], [-5.8, 4.9, 33.02], [-5.2, 3.34, 32.61], [-3.27, 2.74, 32.3], [-6.68, 5.87, 31.86], [-2.78, 4.61, 31.55], [-4.04, 0.03, 31.11], [-7.5, 3.29, 30.83], [-3.65, 5.61, 30.42], [-8.91, 5.76, 30.34], [-6.96, 5.05, 29.95], [-4.93, 4.48, 29.86], [-6.63, 6.96, 29.3], [-4.36, 2.91, 29.2], [-2.69, 5.84, 28.91], [-7.48, 4.22, 28.06], [-5.9, 7.31, 27.8], [-3.76, 3.32, 27.66], [-5.29, 5.72, 27.18], [-3.26, 5.21, 26.97], [-4.65, 0.54, 26.64], [-6.41, 4.41, 26.61], [-6.05, 2.78, 26.06], [-4.02, 2.35, 25.99], [-7.38, 5.12, 25.4], [-9.6, 5.51, 44.54], [-2.56, 0.97, 43.86], [-0.65, 0.2, 43.9], [-2.06, 6.37, 43.52], [-1.79, 2.61, 43.18], [-8.59, 1.82, 42.75], [-6.55, 1.34, 42.91], [-4.97, 7.6, 42.22], [-8.12, 7.49, 42.17], [-9.71, 6.66, 41.95], [-0.6, 1.18, 40.93], [-2.14, 0.29, 40.71], [-2.09, 3.99, 40.62], [-6.93, 2.56, 40.06], [-1.67, 5.84, 40.01], [-2.96, 1.25, 39.52], [-8.18, 1.42, 39.46], [-9.74, 7.58, 39.08], [-2.45, 3.13, 38.77], [-9.08, 2.4, 38.34], [-5.18, 1.14, 38.03], [-3.21, 0.42, 37.59], [-3.43, 7.53, 37.28], [-6.05, 2.12, 36.87], [-2.73, 2.29, 36.86], [-0.77, 1.58, 36.42], [-7.32, 0.99, 36.27], [-9.03, 3.47, 35.78], [-8.91, 7.09, 35.62], [-1.86, 6.19, 35.37], [-1.41, 0.82, 34.52], [-5.09, 7.64, 34.26], [-8.19, 7.41, 34.11], [-7.75, 2.18, 33.61], [-5.71, 1.58, 33.47], [-3.75, 0.87, 33.03], [-0.43, 1.04, 33.02], [-10.57, 7.2, 32.61], [-8.64, 6.6, 32.3], [-1.31, 2.02, 31.86], [-6.0, 0.76, 31.55], [-9.41, 3.89, 31.11], [-4.27, 7.16, 30.78], [-6.89, 1.74, 30.43], [-3.52, 1.93, 30.36], [-1.58, 1.2, 29.91], [-8.11, 0.61, 29.73], [-1.2, 3.05, 29.28], [-9.72, 6.69, 29.11], [-5.88, 1.99, 28.97], [-2.19, 0.5, 27.93], [-9.09, 3.43, 27.77], [-9.02, 7.01, 27.57], [-8.56, 1.88, 26.98], [-6.53, 1.23, 27.21], [-1.42, 4.39, 26.68], [-1.23, 0.74, 26.37], [-2.65, 6.94, 25.99], [-9.28, 5.96, 25.79], [-2.27, 1.59, 25.25]], "relaxed_positions_A": [[-4.33, 4.96, 6.66], [-2.21, 7.19, 7.58], [-6.39, 7.26, 7.54], [-6.46, 0.9, 8.56], [-2.14, 1.01, 8.62], [-4.33, 2.82, 9.39], [-8.56, 2.76, 9.44], [-2.11, 5.22, 10.24], [-6.49, 5.23, 10.22], [-8.58, 7.69, 11.2], [-4.31, 7.69, 11.21], [-4.3, 1.76, 12.13], [-8.59, 1.76, 12.13], [-2.15, 3.47, 13.11], [-6.44, 3.47, 13.11], [-8.59, 5.91, 13.96], [-4.3, 5.91, 13.96], [-4.3, 0.65, 14.82], [-8.59, 0.65, 14.82], [-2.15, 2.36, 15.8], [-6.44, 2.36, 15.8], [-8.59, 4.06, 16.78], [-4.3, 4.06, 16.78], [-6.44, 6.51, 17.63], [-2.15, 6.51, 17.63], [-2.15, 1.25, 18.49], [-6.44, 1.25, 18.49], [-8.58, 2.97, 19.48], [-4.32, 2.93, 19.51], [-6.42, 4.7, 20.62], [-2.18, 4.52, 20.39], [-3.98, 7.0, 21.36], [-8.61, 7.16, 21.03], [-8.48, 1.8, 22.19], [-4.48, 1.83, 22.16], [-6.7, 3.67, 23.31], [-2.16, 3.24, 23.12], [-4.16, 4.53, 24.57], [-9.16, 5.45, 23.4], [-6.02, 7.16, 24.17], [-4.22, 1.67, 44.55], [-7.92, 4.84, 43.87], [-6.01, 4.06, 43.91], [-5.27, 2.53, 43.54], [-7.15, 6.48, 43.2], [-5.35, 5.68, 42.76], [-3.32, 5.21, 42.93], [-8.17, 3.76, 42.24], [-2.73, 3.64, 42.18], [-4.33, 2.82, 41.96], [-5.95, 5.05, 40.94], [-7.49, 4.15, 40.73], [-5.3, 0.15, 40.64], [-3.7, 6.42, 40.07], [-4.88, 2.0, 40.02], [-8.32, 5.11, 39.54], [-4.95, 5.29, 39.48], [-4.36, 3.74, 39.1], [-7.8, 6.99, 38.79], [-5.84, 6.27, 38.35], [-1.94, 5.01, 38.04], [-8.57, 4.29, 37.6], [-6.64, 3.69, 37.29], [-2.82, 5.99, 36.88], [-8.09, 6.16, 36.87], [-6.13, 5.45, 36.44], [-4.09, 4.85, 36.29], [-5.8, 7.33, 35.8], [-3.53, 3.25, 35.64], [-5.07, 2.35, 35.38], [-6.76, 4.69, 34.53], [-8.3, 3.79, 34.28], [-2.81, 3.56, 34.12], [-4.52, 6.04, 33.63], [-2.48, 5.45, 33.48], [-9.11, 4.74, 33.05], [-5.79, 4.91, 33.03], [-5.19, 3.35, 32.62], [-3.26, 2.76, 32.31], [-6.67, 5.88, 31.88], [-2.76, 4.62, 31.57], [-4.02, 0.05, 31.13], [-7.48, 3.3, 30.85], [-3.64, 5.62, 30.42], [-8.9, 5.78, 30.36], [-6.95, 5.06, 29.96], [-4.92, 4.48, 29.88], [-6.61, 6.96, 29.32], [-4.34, 2.91, 29.21], [-2.68, 5.85, 28.92], [-7.46, 4.23, 28.08], [-5.89, 7.31, 27.81], [-3.74, 3.32, 27.67], [-5.27, 5.72, 27.2], [-3.24, 5.21, 26.97], [-4.64, 0.54, 26.64], [-6.39, 4.42, 26.62], [-6.03, 2.78, 26.09], [-4.01, 2.36, 25.99], [-7.36, 5.15, 25.41], [-9.59, 5.52, 44.55], [-2.55, 0.98, 43.87], [-0.64, 0.21, 43.91], [-2.05, 6.38, 43.54], [-1.78, 2.62, 43.2], [-8.58, 1.83, 42.76], [-6.54, 1.35, 42.93], [-4.95, 7.61, 42.24], [-8.1, 7.5, 42.18], [-9.7, 6.67, 41.96], [-0.58, 1.19, 40.94], [-2.12, 0.3, 40.73], [-2.07, 4.0, 40.64], [-6.92, 2.57, 40.07], [-1.66, 5.86, 40.02], [-2.95, 1.26, 39.54], [-8.17, 1.43, 39.48], [-9.73, 7.59, 39.1], [-2.43, 3.14, 38.79], [-9.06, 2.42, 38.35], [-5.16, 1.16, 38.04], [-3.2, 0.43, 37.6], [-3.42, 7.54, 37.29], [-6.04, 2.13, 36.88], [-2.72, 2.31, 36.87], [-0.76, 1.59, 36.44], [-7.31, 1.0, 36.29], [-9.02, 3.48, 35.8], [-8.89, 7.1, 35.64], [-1.84, 6.21, 35.38], [-1.39, 0.84, 34.53], [-5.08, 7.65, 34.28], [-8.18, 7.42, 34.12], [-7.74, 2.19, 33.63], [-5.7, 1.59, 33.48], [-3.74, 0.88, 33.05], [-0.42, 1.06, 33.03], [-10.56, 7.21, 32.62], [-8.63, 6.61, 32.31], [-1.3, 2.03, 31.88], [-5.99, 0.77, 31.57], [-9.39, 3.9, 31.13], [-4.25, 7.17, 30.81], [-6.88, 1.75, 30.44], [-3.51, 1.94, 30.38], [-1.57, 1.2, 29.92], [-8.1, 0.61, 29.75], [-1.18, 3.06, 29.3], [-9.71, 6.7, 29.12], [-5.87, 1.99, 28.98], [-2.19, 0.51, 27.95], [-9.07, 3.44, 27.79], [-9.0, 7.01, 27.59], [-8.54, 1.88, 27.01], [-6.51, 1.22, 27.21], [-1.4, 4.41, 26.71], [-1.22, 0.76, 26.4], [-2.64, 6.95, 26.02], [-9.24, 5.95, 25.78], [-2.26, 1.6, 25.27]], "largest_force_eV_per_A": 0.07}, "notes_on_the_results": {"warnings": ["RbLaS₂'s bare levels, and so the dipole, are those of its partly filled plane, and may be far from a real surface's. So may the line-up, where the crystals hardly bond."]}, "run_times": ["structure search with the learned potential PET-MAD and D3 (160 atoms): 460 s on 16 vCPUs (AMD EPYC).", "r²SCAN+rVV10 potentials and edges of a bulk crystal in our DFT code, 2 runs (4 to 20 atoms): 6 to 7 s each on 16 vCPUs (AMD EPYC).", "HSE06 band edges of a bulk crystal in our DFT code, 2 runs (4 to 20 atoms): 10 to 11 s each on 16 vCPUs (AMD EPYC).", "r²SCAN+rVV10 relaxation of a slab in our DFT code, 3 runs (40 to 160 atoms): 47 to 395 s each on 16 vCPUs (Intel Xeon).", "r²SCAN+rVV10 single point of a slab in our DFT code, 3 runs (40 to 160 atoms): 39 to 301 s each on 16 vCPUs (Intel Xeon)."]}